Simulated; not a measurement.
{"series": "OH replaced by X (0.8 per nm²), on amorphous HfO₂ with 6.7 OH per nm²", "what_changes": "the halogen X", "about": "These values are gathered from the members' own records, and the series may have further members that aren't given here. A pair of members is compared in the methods that have both. The methods disagree on it if two put it in opposite orders, each by more than any stated margin, and it's otherwise too close to tell if one is within that margin. Signs are counted likewise. A percentage is null where the mean size is within the margin. Agreement between methods doesn't show that they're right.", "quantities": [{"quantity": "the mean energy of OH(surface) + HX(g) → X(surface) + H₂O(g), in eV", "methods_and_checks": ["r²SCAN+rVV10, on the lowest structures that a search on learned potentials and DFT's relaxations found. A mean or a change counts from the starting surface. RPBE, rev-vdW-DF2 and HSE06 are single points on the r²SCAN+rVV10 structures and lattice, and of those only rev-vdW-DF2 has dispersion. The cell keeps the untreated lattice, so a modified layer can be strained. Energies have no zero-point, thermal or spin–orbit terms, and none is a barrier. These values haven't been checked against measurements."], "members": [{"member": "F", "note": "The added atoms lie on the surface, and break none of its back bonds.", "r²SCAN+rVV10": -0.75, "RPBE": -0.79, "rev-vdW-DF2": -0.72, "HSE06": -0.77}, {"member": "Cl", "note": "The added atoms lie on the surface, and break none of its back bonds.", "r²SCAN+rVV10": -0.69, "RPBE": -0.64, "rev-vdW-DF2": -0.64, "HSE06": -0.72}, {"member": "Br", "note": "The added atoms lie on the surface, and break none of its back bonds.", "r²SCAN+rVV10": -0.73, "RPBE": -0.66, "rev-vdW-DF2": -0.67, "HSE06": -0.76}], "agreement": {"margin": 0.03, "all methods": {"on_each_member's_sign": {"agree": 3, "disagree": 0}, "on_each_pair's_order": {"agree": 1, "disagree": 0, "too_close_to_tell": 2}}, "RPBE against r²SCAN+rVV10": {"on_each_member's_sign": {"agree": 3, "disagree": 0}, "on_each_pair's_order": {"agree": 1, "disagree": 0, "too_close_to_tell": 2}, "mean_difference": 0.0267, "mean_absolute_difference_as_percent_of_the_mean_size": 7.4, "mean_absolute_difference_in_changes_between_members_as_percent_of_their_mean_size": 183.3}, "rev-vdW-DF2 against r²SCAN+rVV10": {"on_each_member's_sign": {"agree": 3, "disagree": 0}, "on_each_pair's_order": {"agree": 1, "disagree": 0, "too_close_to_tell": 2}, "mean_difference": 0.0467, "mean_absolute_difference_as_percent_of_the_mean_size": 6.5, "mean_absolute_difference_in_changes_between_members_as_percent_of_their_mean_size": 50.0}, "HSE06 against r²SCAN+rVV10": {"on_each_member's_sign": {"agree": 3, "disagree": 0}, "on_each_pair's_order": {"agree": 2, "disagree": 0, "too_close_to_tell": 1}, "mean_difference": -0.0267, "mean_absolute_difference_as_percent_of_the_mean_size": 3.7, "mean_absolute_difference_in_changes_between_members_as_percent_of_their_mean_size": 16.7}}}, {"quantity": "the rise of the vacuum level over the slab's inside, in eV", "methods_and_checks": ["r²SCAN+rVV10, on the lowest structures that a search on learned potentials and DFT's relaxations found. A mean or a change counts from the starting surface. RPBE, rev-vdW-DF2 and HSE06 are single points on the r²SCAN+rVV10 structures and lattice, and of those only rev-vdW-DF2 has dispersion. The cell keeps the untreated lattice, so a modified layer can be strained. Energies have no zero-point, thermal or spin–orbit terms, and none is a barrier. These values haven't been checked against measurements."], "members": [{"member": "F", "r²SCAN+rVV10": 0.29, "RPBE": 0.28, "rev-vdW-DF2": 0.29, "HSE06": 0.3}, {"member": "Cl", "r²SCAN+rVV10": 0.63, "RPBE": 0.62, "rev-vdW-DF2": 0.61, "HSE06": 0.63}, {"member": "Br", "r²SCAN+rVV10": 0.73, "RPBE": 0.72, "rev-vdW-DF2": 0.71, "HSE06": 0.73}], "agreement": {"margin": 0.03, "all methods": {"on_each_member's_sign": {"agree": 3, "disagree": 0}, "on_each_pair's_order": {"agree": 3, "disagree": 0}}, "RPBE against r²SCAN+rVV10": {"on_each_member's_sign": {"agree": 3, "disagree": 0}, "on_each_pair's_order": {"agree": 3, "disagree": 0}, "mean_difference": -0.01, "mean_absolute_difference_as_percent_of_the_mean_size": 1.8, "mean_absolute_difference_in_changes_between_members_as_percent_of_their_mean_size": 0.0}, "rev-vdW-DF2 against r²SCAN+rVV10": {"on_each_member's_sign": {"agree": 3, "disagree": 0}, "on_each_pair's_order": {"agree": 3, "disagree": 0}, "mean_difference": -0.0133, "mean_absolute_difference_as_percent_of_the_mean_size": 2.4, "mean_absolute_difference_in_changes_between_members_as_percent_of_their_mean_size": 4.5}, "HSE06 against r²SCAN+rVV10": {"on_each_member's_sign": {"agree": 3, "disagree": 0}, "on_each_pair's_order": {"agree": 3, "disagree": 0}, "mean_difference": 0.00333, "mean_absolute_difference_as_percent_of_the_mean_size": 0.6, "mean_absolute_difference_in_changes_between_members_as_percent_of_their_mean_size": 2.3}}}]}